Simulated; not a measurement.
{"film": "amorphous Ga–Zn oxide (Ga:Zn = 1:1)", "defect": "one H in an oxygen vacancy", "series": "Single H atoms in oxygen vacancies in amorphous Ga–Zn oxide (Ga:Zn = 1:1), from site to site", "method": "Plane-wave PAW DFT in our DFT code, at the one k-point (¼, ¼, ¼) and at the film's own fixed lattice. r²SCAN found the structures, with the middle of a smooth cutoff at 330 eV in the searches and then at 540 eV. HSE06, DD-PBE0 and HISS are single points at those structures, at 510 eV. DD-PBE0 has 1/ε∞ = 0.306 of exact exchange, by the film's calculated ε∞, and HISS is a double range-separated hybrid. An even number of electrons was relaxed without spin, and then tested for a lower magnetic state in r²SCAN, but in the hybrids only at saddles with a narrow gap. \"HSE06, relaxed\" is no single point, but has each structure converged again in HSE06. At each charge DFT relaxed starting structures about the site, and for a full shell that stayed there a learned potential proposed more. The lowest form at the site was taken, which needn't be the lowest in the cell. Where hops were searched, it then settled, step by step, into any lower minimum that it reaches with its electrons kept, either over less than 0.2 eV or, if that minimum is no hop away, by a way no higher than its lowest hop. Values are for the settled form unless they say otherwise. Only forms with the H on metal were searched, and a hydroxyl beside trapped electrons may lie lower. Further electrons count as the defect's if a metal within 4.2 Å of the H has a good share of them, so their trap may be a new bond beside it. Some starts at −1 moved metals or an O by 1 to 3 Å to make room for one, and how fast such a form arises is unknown. The learned potential followed up only the first round of those starts, and only where that gave a new or lower form. A hop moves an O or H by over 1.5 Å to another site, or changes what an H is bonded to. It keeps any trapped electrons at every minimum and saddle on its way, and in r²SCAN has a barrier back of at least 0.15 eV. Its barrier is r²SCAN's highest saddle over the start, with no zero-point energy or correction for images. Where it has several, those within 0.1 eV of that one were tested too, and some lower ones, as where its prefactor is large. Its rate adds the waiting time over any of them that lengthens the wait by a quarter or more in some method. An untested one may still be the slowest. A rate is along that one way, and counts no time in any minimum but the start. A hop's end may fall further. A single hop may be undone, so these aren't the activation energies of diffusion. Climbing-image nudged elastic bands (NEBs) ran towards the likeliest neighbouring minima. A saddle was sought at each hump, and any that converged was relaxed down both sides, until saddles, or NEBs with no hump, joined the two ends, or a few rounds had run. The lowest hops found are given, with each sort of end in turn. Rates are from harmonic transition-state theory with quantum modes and no thermal expansion, times Skodje and Truhlar's tunnelling factor for a parabolic barrier. A prefactor is one saddle's rate divided by exp(−barrier/kT), so it includes the zero-point energy, which the barrier leaves out. Every method's rate has r²SCAN's prefactor, in which any other mode within 15 cm⁻¹ of zero counts as 15. The modes are the whole cell's, at the lower cutoff. Structures and charges are r²SCAN's. In, Ga and Zn count as bonded to O within 2.65, 2.35 and 2.5 Å, and to H within 2.45, 2.2 and 2.25. A bond to O is broken or made if it passes that by 0.15 Å on both sides. Coordinates are in Å from the O, the vacant site, the H or the middle of two H.", "film's_making": "The film is modelled by 8 cubic, periodic and stoichiometric cells of 162 atoms, with no surface and no hydrogen of their own. A learned potential cooled each from a melt, at 10 K/ps from 1,900 to 700 K, at no pressure. r²SCAN relaxed the cells to zero pressure, though a cube keeps a shear stress of about 1 GPa, and aged them: it put a vacancy (neutral, and +2) or a proton at each O, or a hydride beside each metal atom, relaxed, undid that and relaxed again, and kept any form that was over 0.04 eV lower with no O–O or metal–metal bond. A wider search can still find lower ones. A sputtered or ALD film isn't made so, and its structure may differ.", "known_errors": "At 34 sites r²SCAN's search was repeated with twice the effort and another seed. Of their 50 lowest barriers, 37 stayed within 0.05 eV. The rest moved by a median of 24%, and three several-fold, mostly as the defect began in another form. At the full cutoff and with opposite finite differences, 12 hops' r²SCAN prefactors moved by 0.08 of a decade (root mean square; 20%), but the harmonic approximation itself wasn't tested. Converged again in cells eight times as large, in r²SCAN at the lower cutoff, 61 barriers moved by 0.10 eV (root mean square; 12% of their mean), and most where the defect rearranges the film widely. Nine more had saddles whose filled level lay over r²SCAN's conduction edge or within 0.3 eV of it, and at least four of those ionised. Even with their electrons kept at the defect, the nine fell by 25% on average (17% in HSE06 at those structures), and two by over 75%. At the same structures, 31 r²SCAN barriers differed in VASP by 0.05 eV (root mean square; 6%). Against the RPA at the same structures, 36 barriers of defects with H were on average 12% lower in r²SCAN, and 7 to 8% in HSE06 and DD-PBE0, while HISS's scattered by 12%. For 24 of bare vacancies, the root mean square difference was 5% in HSE06 and DD-PBE0, 10% in r²SCAN and 14% in HISS.", "lab_check": "We found no measured barrier or rate that is known to be this defect's, so these values are unchecked. Models of films' anneals and transistors' drift that were built on like calculations have missed their tests against measurements.", "cell": {"atoms": "Ga36 Zn36 O90", "side_Å": 12.66, "film's_density_g/cm³": 5.17}, "site": "cell 6, site 107 (Ga2Zn), an O that was chosen at random, apart from its cell's others", "charges": [{"charge": "+1", "start": {"vacant_O_site_in_the_perfect_film": {"its_metals_(and_how_many_O_each_has)": "Ga at 1.80 Å (4 O), Ga at 1.83 Å (4 O), Zn at 1.95 Å (4 O)", "Bader_charge_e": -1.31, "electron's_potential_energy_over_the_mean_at_O_eV": -0.08}, "hydrogen_is": "H on metal", "hydrogen": [{"nearest_O_Å": 2.416, "its_metals": "Ga at 1.61 Å (3 O), Zn at 1.67 Å (3 O)", "Bader_charge_e": -0.44}]}, "search": "36 relaxations at neighbouring places, 31 NEBs and 41 saddles", "hops": [{"hop": "from H on metal to a hydroxyl", "saddles_on_the_way": 1, "H_moves_Å": [2.23], "film's_change": {"furthest_move": "Zn by 0.37 Å"}, "saddle": {"its_unstable_mode_moves_most": "H", "hydrogen": [{"nearest_O_Å": 1.43, "next_O_Å": 2.48, "between_those_O_Å": 3.03, "nearest_O's_metals": "Ga at 1.85 Å (4 O), Zn at 2.03 Å (4 O), Zn at 2.21 Å (4 O)", "its_metals": "Ga at 1.80 Å (3 O), Zn at 1.95 Å (3 O)", "Bader_charge_e": 0.02}], "atoms_within_3.5_Å_of_the_moving_H_xyz": "H 0.00 0.00 0.00; O -0.13 -0.05 1.42; Ga -1.16 -0.45 -1.31; Zn 1.30 -0.21 -1.43; Ga 1.61 -0.65 1.50; O -2.26 0.86 -0.53; O 1.96 -1.62 -0.12; O -1.10 -2.29 -0.84; O 0.70 2.59 -0.64; Ga -1.25 2.43 -0.47; O 2.60 0.85 1.10; Zn -1.58 -1.19 2.27; Zn -0.98 1.67 2.54; Ga 1.88 2.52 0.85; Zn 0.69 -3.19 -0.55", "imaginary_wavenumber_cm⁻¹": 1201}, "end": {"hydrogen_is": "a hydroxyl", "hydrogen": [{"nearest_O_Å": 0.978, "next_O_Å": 2.01, "between_those_O_Å": 2.91, "nearest_O's_metals": "Ga at 1.89 Å (4 O), Zn at 2.09 Å (4 O), Zn at 2.38 Å (4 O)", "Bader_charge_e": 0.58}], "trapped_electrons": {"of_the_highest_filled_level": "Zn with 3 O has 21% (and gains 0.47 e), Ga with 3 O has 21% (and gains 0.70 e)", "closest_of_those_metals": "Zn–Ga at 2.33 Å, against 3.06 in the perfect film"}}, "end_over_the_start_eV": {"r²SCAN": 0.16, "HSE06": 0.13, "DD-PBE0": 0.17, "HISS": 0.25, "HSE06, relaxed": 0.13}, "barrier_eV": {"r²SCAN": 1.0, "HSE06": 1.05, "DD-PBE0": 1.12, "HISS": 1.26, "HSE06, relaxed": 1.05}, "barrier's_range_across_methods": {"eV": 0.27, "percent_of_their_mean": 25}, "repeats": [{"method": "r²SCAN in VASP 6.6.1, with its usual PAW potentials (In_d, Ga_d, Zn, O and H), at 600 eV and at the same k-point and structures. Where a filled level lies within 0.5 eV of the conduction edge, the lower of a singlet and a triplet is taken. A charged cell's PBEsol start warns of BRMIX, as it begins from neutral atoms.", "barrier_eV": 0.96}], "zero-point_change_eV": -0.09, "rates": {"100 °C": {"prefactor_THz": 240.0, "log10_of_the_rate_per_second": {"r²SCAN": 0.9, "HSE06": 0.2, "DD-PBE0": -0.8, "HISS": -2.7, "HSE06, relaxed": 0.2}, "range_in_decades": 3.6, "H's_rate_over_D's": 4.0}, "250 °C": {"prefactor_THz": 73.0, "log10_of_the_rate_per_second": {"r²SCAN": 4.3, "HSE06": 3.8, "DD-PBE0": 3.0, "HISS": 1.7, "HSE06, relaxed": 3.7}, "range_in_decades": 2.6, "H's_rate_over_D's": 2.3}, "400 °C": {"prefactor_THz": 45.0, "log10_of_the_rate_per_second": {"r²SCAN": 6.2, "HSE06": 5.8, "DD-PBE0": 5.2, "HISS": 4.2, "HSE06, relaxed": 5.8}, "range_in_decades": 2.0, "H's_rate_over_D's": 1.9}}}, {"hop": "from H on metal to a hydroxyl", "saddles_on_the_way": 1, "H_moves_Å": [2.16], "film's_change": {"furthest_move": "Zn by 0.84 Å", "move_over_0.5_Å": "1 Zn", "bonds_broken": "1 Zn–O", "bonds_made": "1 Zn–O"}, "saddle": {"its_unstable_mode_moves_most": "H", "hydrogen": [{"nearest_O_Å": 1.43, "next_O_Å": 2.5, "between_those_O_Å": 2.91, "nearest_O's_metals": "Ga at 1.83 Å (4 O), Zn at 2.02 Å (4 O), Zn at 2.08 Å (4 O)", "its_metals": "Zn at 1.76 Å (3 O), Ga at 1.80 Å (3 O)", "Bader_charge_e": -0.03}], "atoms_within_3.5_Å_of_the_moving_H_xyz": "H 0.00 0.00 0.00; O 0.46 -0.59 -1.22; Zn 0.94 0.75 1.29; Ga -1.56 0.15 0.90; Ga -1.07 -0.03 -2.06; O -2.37 -0.04 -0.79; O 1.99 1.58 -0.04; Zn 2.22 0.35 -1.55; O -1.66 -1.60 1.57; O 1.29 -1.01 2.27; Zn 1.58 -2.33 -1.02; Zn 0.10 -2.56 1.76; O -2.66 1.41 1.69", "imaginary_wavenumber_cm⁻¹": 1035}, "end": {"hydrogen_is": "a hydroxyl", "hydrogen": [{"nearest_O_Å": 0.983, "next_O_Å": 2.56, "between_those_O_Å": 2.92, "nearest_O's_metals": "Ga at 1.89 Å (4 O), Zn at 2.13 Å (4 O), Zn at 2.20 Å (4 O)", "Bader_charge_e": 0.52}], "trapped_electrons": {"of_the_highest_filled_level": "Ga with 3 O has 20% (and gains 0.69 e), Zn with 4 O has 19% (and gains 0.47 e)", "closest_of_those_metals": "Ga–Zn at 2.41 Å, against 3.06 in the perfect film"}}, "end_over_the_start_eV": {"r²SCAN": 0.47, "HSE06": 0.45, "DD-PBE0": 0.5, "HISS": 0.63, "HSE06, relaxed": 0.45}, "barrier_eV": {"r²SCAN": 1.13, "HSE06": 1.18, "DD-PBE0": 1.24, "HISS": 1.39, "HSE06, relaxed": 1.18}, "barrier's_range_across_methods": {"eV": 0.26, "percent_of_their_mean": 21}, "zero-point_change_eV": -0.08, "rates": {"100 °C": {"prefactor_THz": 190.0, "log10_of_the_rate_per_second": {"r²SCAN": -1.0, "HSE06": -1.7, "DD-PBE0": -2.4, "HISS": -4.5, "HSE06, relaxed": -1.7}, "range_in_decades": 3.5, "H's_rate_over_D's": 3.1}, "250 °C": {"prefactor_THz": 77.0, "log10_of_the_rate_per_second": {"r²SCAN": 3.0, "HSE06": 2.5, "DD-PBE0": 2.0, "HISS": 0.5, "HSE06, relaxed": 2.5}, "range_in_decades": 2.5, "H's_rate_over_D's": 2.1}, "400 °C": {"prefactor_THz": 53.0, "log10_of_the_rate_per_second": {"r²SCAN": 5.3, "HSE06": 4.9, "DD-PBE0": 4.5, "HISS": 3.3, "HSE06, relaxed": 4.9}, "range_in_decades": 1.9, "H's_rate_over_D's": 1.8}}}, {"hop": "H moves among the metals", "saddles_on_the_way": 1, "H_moves_Å": [3.99], "film's_change": {"furthest_move": "Ga by 0.95 Å", "move_over_0.5_Å": "2 Ga and 1 Zn", "bonds_broken": "1 Ga–O and 1 Zn–O", "bonds_made": "2 Ga–O and 1 Zn–O"}, "saddle": {"its_unstable_mode_moves_most": "H", "hydrogen": [{"nearest_O_Å": 2.382, "its_metals": "Zn at 1.58 Å (3 O)", "Bader_charge_e": -0.41}], "atoms_within_3.5_Å_of_the_moving_H_xyz": "H 0.00 0.00 0.00; Zn 0.63 -0.87 1.16; Zn 1.59 1.63 0.19; O 1.11 1.22 -1.72; O -1.50 0.69 1.89; O 1.85 -1.88 -0.13; Zn 2.10 -0.63 -1.54; O -1.80 1.75 -1.12; O 1.89 0.77 1.85; Ga -1.98 1.94 0.66; Ga -0.47 1.77 -2.38; O 0.40 -1.97 2.66; Zn -3.14 0.31 -1.38", "imaginary_wavenumber_cm⁻¹": 186}, "end": {"hydrogen_is": "H on metal", "hydrogen": [{"nearest_O_Å": 2.382, "its_metals": "Ga at 1.56 Å (3 O), Zn at 2.03 Å (4 O)", "Bader_charge_e": -0.42}]}, "end_over_the_start_eV": {"r²SCAN": 1.03, "HSE06": 1.12, "DD-PBE0": 1.15, "HISS": 1.22, "HSE06, relaxed": 1.11}, "barrier_eV": {"r²SCAN": 2.15, "HSE06": 2.25, "DD-PBE0": 2.29, "HISS": 2.48, "HSE06, relaxed": 2.25}, "barrier's_range_across_methods": {"eV": 0.34, "percent_of_their_mean": 15}, "zero-point_change_eV": -0.08, "rates": {"100 °C": {"prefactor_THz": 290.0, "log10_of_the_rate_per_second": {"r²SCAN": -14.5, "HSE06": -15.9, "DD-PBE0": -16.5, "HISS": -19.1, "HSE06, relaxed": -15.9}, "range_in_decades": 4.6, "H's_rate_over_D's": 1.6}, "250 °C": {"prefactor_THz": 200.0, "log10_of_the_rate_per_second": {"r²SCAN": -6.4, "HSE06": -7.3, "DD-PBE0": -7.8, "HISS": -9.6, "HSE06, relaxed": -7.3}, "range_in_decades": 3.2, "H's_rate_over_D's": 1.4}, "400 °C": {"prefactor_THz": 170.0, "log10_of_the_rate_per_second": {"r²SCAN": -1.8, "HSE06": -2.6, "DD-PBE0": -2.9, "HISS": -4.4, "HSE06, relaxed": -2.6}, "range_in_decades": 2.5, "H's_rate_over_D's": 1.3}}}]}], "note_on_the_runs": "A run of rough relaxations has up to four, with the time of all and the steps of the longest.", "run_times": ["rough r²SCAN relaxations of a search, in our DFT code, 9 runs (162 atoms): 394 to 1,041 s each on 4 vCPUs (AMD EPYC, Intel Xeon).", "rough r²SCAN bands, with their saddles and descents, in our DFT code, 31 runs (162 atoms): 567 to 8,387 s each on 4 vCPUs (AMD EPYC, Intel Xeon).", "r²SCAN saddle search and single point, in our DFT code, 3 runs (162 atoms): 201 to 470 s each on 8 vCPUs (AMD EPYC, Intel Xeon).", "single points in HSE06, DD-PBE0, HISS, with the search for lower states, in our DFT code, 6 runs (162 atoms): 38 to 54 s each on one H100.", "HSE06 saddle search and single point, in our DFT code, 3 runs (162 atoms): 24 to 31 s each on one H100.", "r²SCAN relaxation and single point, in our DFT code, 3 runs (162 atoms): 187 to 440 s each on 8 vCPUs (AMD EPYC, Intel Xeon).", "HSE06 relaxation and single point, in our DFT code, 3 runs (162 atoms): 20 to 24 s each on one H100.", "the whole cell's rough r²SCAN force constants, by finite differences, in our DFT code, 4 runs (162 atoms): 160 to 204 s each on one H100."]}